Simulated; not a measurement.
{"formula": "Y2CuB4O10", "space_group": "P2_1/c", "property": "magnetic ground state among collinear orders", "method": {"name": "r²SCAN", "program": "dft", "known_error": "On insulators without a U in our tests, it told rightly whether a magnet has a net moment or is an antiferromagnet in 124 of 135, missed measured ordered moments by 0.4 μB on average, and gave an order to 9 of 22 that really have none. Its competing phases and elements may have used one too. Put on one zero, their energies agreed within 0.13 meV per atom in nine of ten, but about one magnetic run in fifty ended in another state."}, "notes": ["The moments are spins alone, and a site's is that within a sphere whose radius is about 0.4 of its atom's shortest bond.", "A label such as O1 counts that element's sites, in the structure's order."], "caution": "Some of these results are doubtful; see the notes after them.", "structure": {"cell": {"a": 4.567, "b": 7.258, "c": 9.321, "beta": 90.58}, "sites": [["Y", "4e", 0.0035, 0.1042, 0.6659], ["Cu", "2a", 0, 0, 0], ["B", "4e", 0.4615, 0.7336, 0.082], ["B", "4e", 0.4711, 0.0987, 0.1603], ["O", "4e", 0.2155, 0.5894, 0.3365], ["O", "4e", 0.2315, 0.6125, 0.0432], ["O", "4e", 0.3224, 0.5864, 0.6374], ["O", "4e", 0.3432, 0.1675, 0.2982], ["O", "4e", 0.3563, 0.2203, 0.0447]], "relaxed_in": "r²SCAN", "starting_structure": "a guess, made by putting other elements into another crystal's structure, and relaxing or resizing it with learned potentials"}, "values": {"magnetic_order": "ferromagnetic", "kind_of_order_is_decided_in_this_method": false, "net_moment_μB_per_formula_unit": 1.0, "magnetisation_T": 0.075, "site_moments_μB": {"Cu": 0.68, "O1": 0.06, "O3": 0.06}, "list_of_orders": [{"order": "parallel spins", "energy_meV_per_magnetic_atom": 0}, {"order": "spins opposed in none of the Cu–Cu pairs at 4.57 Å, half at 5.91 Å and all at 7.26 Å", "energy_meV_per_magnetic_atom": 0.0}, {"order": "spins opposed in none of the Cu–Cu pairs at 4.57 Å, half at 5.91 Å and none at 7.26 Å", "energy_meV_per_magnetic_atom": 0.0}, {"order": "spins opposed in none of the Cu–Cu pairs at 4.57 Å, all at 5.91 Å and none at 7.26 Å", "energy_meV_per_magnetic_atom": 0.0}, {"order": "spins opposed in all of the Cu–Cu pairs at 4.57 Å, all at 5.91 Å and none at 7.26 Å", "energy_meV_per_magnetic_atom": 0.4}]}, "ground_state": {"method": "r²SCAN", "program": "dft", "energy_above_hull_meV_per_atom": 3}, "notes_on_the_results": {"notes": ["By their coarse meshes of k-points, the list's energies can be several meV off.", "The lowest orders that were compared lie within 1 meV per magnetic atom of each other, so in this method the crystal would order only below about 10 K, if at all, unless other pairs of spins couple more strongly.", "The magnetic order is undecided, since the lowest states are too close to rank with confidence. One of them has opposed spins and no net moment, and the values are for another.", "This is the lowest state found from nine collinear starts. The list's distances and energies, per Cu, are from rougher runs with fewer k-points, on the structure relaxed from parallel spins. The list leaves out further states, from +0.4 up.", "Without a U, the gap in r²SCAN of a compound with moments on an open d shell can be several times too narrow."]}}